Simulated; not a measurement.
{"formula": "Sc4Ga5Al", "space_group": "P4/m", "property": "orbital make-up of the electronic states", "method": {"name": "r²SCAN, with Löwdin's projections of the states", "program": "our DFT code", "known_error": "In our tests on 61 crystals, our DFT code and VASP agreed within 0.05 eV on a centre and 1 point on a share nine times in ten, but another choice of orbitals often changes a share by 10 to 60% of itself, and typically moves a centre by 0.1 eV, or by 0.3 for an early metal's d and 0.7 for a metal's p."}, "notes": ["Our DFT code projects the states on free atoms' orbitals, made orthogonal by Löwdin's method, and our own script averages over energy, so counts and shares are approximate.", "A shell's centre is the mean energy of the middle 80% of its filled states, over all its element's atoms, and its marks are the means around their 10% and 90% points. Its count includes its share of the bonds, so a formally empty shell has one too.", "Energies are from the Fermi level, and states are counted down to −17 eV. A shell may have gaps between its marks, so its centre is a mean and needn't be a level. Weight in a distant band can pull a mark far out, and the centre too.", "Densities of states are of both spins, and are converged to about 5%, except beside narrow peaks and in dips. Those at the Fermi level are averaged over about 0.1 eV, so beside a steep edge they take in its tail.", "The rest of the states lies in shells that aren't named, such as most elements' outer s, or in no orbital, as between the atoms. Most metals' empty p shells aren't projected on, so their neighbours' counts and shares take in part of that weight.", "The d shell of Sc is wide enough to take in part of the neighbours' states, so its weight in the filled states and at the Fermi level can be too high."], "values": {"filled_shells": {"Sc 3d": {"electrons_per_atom": 1.8, "centre_eV": -1.63, "lower_mark_eV": -5.5, "upper_mark_eV": -0.3}, "Ga 4s": {"electrons_per_atom": 1.1, "centre_eV": -6.83, "lower_mark_eV": -9.4, "upper_mark_eV": -2.8}, "Ga 4p": {"electrons_per_atom": 2.5, "centre_eV": -2.86, "lower_mark_eV": -7.3, "upper_mark_eV": -0.8}, "Al 3p": {"electrons_per_atom": 2.3, "centre_eV": -3.13, "lower_mark_eV": -7.6, "upper_mark_eV": -0.8}}, "states_at_the_fermi_level_per_eV_per_atom": 0.48, "mean_states_per_eV_per_atom_in_ranges_from_the_fermi_level": {"−1.5 to 0 eV": 0.59, "−0.3 to 0 eV": 0.47, "0 to 0.3 eV": 0.44, "0 to 1.5 eV": 0.52}, "shares_at_the_fermi_level_percent": {"Sc 3d": 62, "Ga 4p": 26, "Al 3p": 3, "Ga 4s": 3, "the rest": 6}, "states_at_the_fermi_level_per_eV_per_atom_of_its_element": {"Sc 3d": 0.74, "Ga 4s": 0.032, "Ga 4p": 0.25, "Al 3p": 0.16}}, "structure": {"cell": {"a": 6.68, "c": 4.151}, "sites": [["Sc", "4j", 0.1709, 0.3288, 0], ["Ga", "1b", 0, 0, 0.5], ["Ga", "4k", 0.1317, 0.6312, 0.5], ["Al", "1d", 0.5, 0.5, 0.5]], "relaxed_in": "r²SCAN", "starting_structure": "a guess, made by putting other elements into another crystal's structure, and relaxing or resizing it with learned potentials"}, "ground_state": {"method": "r²SCAN", "program": "our DFT code", "energy_above_hull_meV_per_atom": 2, "magnetic_order": "none"}, "notes_on_the_results": {"notes": ["Within 1.5 eV of the Fermi level the density of states, per eV and atom and averaged over about 0.1 eV, is highest (0.99) at +1.35 eV. Within 1.5 eV of the Fermi level it is lowest (0.34) at +0.45 eV."]}, "run_times": {"this_property": ["Our DFT code, r²SCAN single point with density of states (10 atoms, 324 k-points, 1,600-point k-mesh for the density of states): 21 s on 16 vCPUs (AMD EPYC)."]}}